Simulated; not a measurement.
{"formula": "KSbO(OH)4", "space_group": "P-1", "property": "effective masses", "method": {"name": "r²SCAN without spin–orbit coupling or phonons, as the bare bands' conductivity masses, averaged over each edge's carriers at 300 K", "program": "The DFT code and BoltzTraP2 26.3.1", "known_error": "We have no test on bands as narrow as its holes', whose masses depend strongly on the functional, and whose real carriers often hop as small polarons, while in our tests the electrons' masses of 12 semiconductors were 8% off HSE06's."}, "notes": ["A carrier's mass is the harmonic mean over directions.", "The distance to the next band is the least at one k-point, among the states within 0.1 eV of the edge.", "Values are capped at 50 mₑ. A heavier mass is only rough, and the interpolation's noise can make it far too light.", "Coordinates of k are in the reciprocal axes of the conventional cell.", "The remaining notes are on the crystal's structure and ground state.", "The gap in r²SCAN is typically 20 to 30% too narrow, by our tests."], "caution": "Some of these results are doubtful; see the notes after them.", "structure": {"cell": {"a": 5.915, "b": 6.436, "c": 7.17, "alpha": 96.22, "beta": 107.07, "gamma": 111.81}, "sites": [["K", "2i", 0.1906, 0.0386, 0.2805], ["Sb", "2i", 0.4707, 0.657, 0.1559], ["O", "2i", 0.2199, 0.6001, 0.2984], ["O", "2i", 0.2405, 0.7556, 0.9598], ["O", "2i", 0.2931, 0.3283, 0.9961], ["O", "2i", 0.3007, 0.4141, 0.6138], ["O", "2i", 0.3277, 0.0165, 0.6956], ["H", "2i", 0.0759, 0.623, 0.8758], ["H", "2i", 0.1527, 0.4125, 0.6468], ["H", "2i", 0.2743, 0.5437, 0.4187], ["H", "2i", 0.3145, 0.9187, 0.7924]], "relaxed_in": "r²SCAN", "starting_structure": "a guess, made by putting other elements into another crystal's structure, and relaxing or resizing it with learned potentials"}, "values": {"electron_mass_mₑ": 0.49, "electron_masses_by_direction_mₑ": {"at 17° from c": 0.45, "at 16° from [1−11]": 0.49, "at 28° from [110]": 0.54}, "electron_density_of_states_mass_mₑ": 0.48, "effective_density_of_conduction_states_at_300_K_per_cm3": 8.4e+18, "conduction_bottom_at": "Γ", "distance_to_the_next_conduction_band_eV": 2.21, "hole_mass_mₑ": 5.6, "hole_masses_by_direction_mₑ": {"at 2° from a": 2.1, "at 20° from [111]": 23, "at 7° from [01−1]": "over 50"}, "hole_density_of_states_mass_mₑ": 9.6, "effective_density_of_valence_states_at_300_K_per_cm3": 7.5e+20, "valence_top_at": "zone-boundary point k = (0, 0, 0.5)", "distance_to_the_next_valence_band_eV": 0.11}, "ground_state": {"method": "r²SCAN", "program": "dft", "energy_above_hull_meV_per_atom": 0, "magnetic_order": "none"}, "notes_on_the_results": {"notes": ["Holes, whose edge lies at the zone-boundary point k = (0, 0, 0.5): 2.07 mₑ at 2° from a, 22.8 at 20° from [111] and 74 at 7° from [01−1], with a harmonic mean of 5.56. Their density-of-states mass, with all bands and valleys, is 9.64 mₑ. At the edge's own wavevector, the next band lies 0.21 eV lower. Among the states within 0.1 eV of the edge, that vertical distance falls to about 0.11 eV.", "HSE06 puts the valence top at zone-boundary point k = (0, 0.5, 0), so the holes' masses may differ from these."]}, "run_times": {"this_property": ["r²SCAN single point with band energies, 5 runs (22 atoms, 48 k-points): from 7 s (bands at 308 k-points) to 12 s (bands at 320 k-points) on 16 vCPUs, summing to 46 s.", "r²SCAN single point with band energies (22 atoms, 48 k-points, bands at 1 k-point): 11 s on 4 vCPUs (Intel Xeon).", "BoltzTraP2, band interpolation and Boltzmann transport (22 atoms, 6 bands, 636 irreducible k-points): 13 s on 4 vCPUs (AMD EPYC).", "Together these used 14 vCPU-minutes."]}}